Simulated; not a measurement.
{"formula": "CaGa4S7", "space_group": "Pmn2_1", "property": "orbital make-up of the electronic states", "method": {"name": "r²SCAN, with Löwdin's projections of the states", "program": "our DFT code", "known_error": "In our tests on 61 crystals, our DFT code and VASP agreed within 0.05 eV on a centre and 1 point on a share nine times in ten, but another choice of orbitals often changes a share by 10 to 60% of itself, and typically moves a centre by 0.1 eV, or by 0.3 for an early metal's d and 0.7 for a metal's p."}, "notes": ["Our DFT code projects the states on free atoms' orbitals, made orthogonal by Löwdin's method, and our own script averages over energy, so counts and shares are approximate.", "A shell's centre is the mean energy of the middle 80% of its filled states, over all its element's atoms, and its marks are the means around their 10% and 90% points. Its count includes its share of the bonds, so a formally empty shell has one too.", "Energies are from the valence-band top, and states are counted down to −17 eV. A shell may have gaps between its marks, so its centre is a mean and needn't be a level. Weight in a distant band can pull a mark far out, and the centre too.", "The shares of the highest filled and the lowest empty state are means over any states that are degenerate with them. Those within 0.3 eV can differ, since a flatter band nearby can outweigh that state.", "The rest of the states lies in shells that aren't named, such as most elements' outer s, or in no orbital, as between the atoms. Most metals' empty p shells aren't projected on, so their neighbours' counts and shares take in part of that weight.", "The empty d shell of Ca is projected on for the shares, and not for the counts.", "The d shell of Ca is wide enough to take in part of the neighbours' states, so its weight in the filled states can be too high.", "The remaining notes are on the crystal's structure and ground state.", "The gap in r²SCAN is typically 20 to 30% too narrow, by our tests."], "caution": "The crystal's structure or ground state is in some doubt; see the notes after the results.", "structure": {"cell": {"a": 15.045, "b": 6.263, "c": 6.08}, "sites": [["Ca", "2a", 0, 0.0804, 0], ["Ga", "4b", 0.1208, 0.6514, 0.2266], ["Ga", "4b", 0.2508, 0.1665, 0.2379], ["S", "2a", 0, 0.8195, 0.3668], ["S", "4b", 0.1167, 0.3032, 0.3202], ["S", "4b", 0.1158, 0.7248, -0.1399], ["S", "4b", 0.2511, 0.187, -0.1459]], "relaxed_in": "r²SCAN", "starting_structure": "a guess, made by putting other elements into a known structure and scaling its cell"}, "values": {"filled_shells": {"Ga 4s": {"electrons_per_atom": 1.0, "centre_eV": -7.18, "lower_mark_eV": -13.0, "upper_mark_eV": -3.8}, "Ga 4p": {"electrons_per_atom": 1.7, "centre_eV": null, "lower_mark_eV": null, "upper_mark_eV": -1.4}, "S 3p": {"electrons_per_atom": 4.7, "centre_eV": -1.92, "lower_mark_eV": -5.0, "upper_mark_eV": -0.4}}, "shares_within_0.3_eV_of_the_valence_band_top_percent": {"S 3p": 92, "Ca 3d": 2, "Ga 4p": 2, "the rest": 3}, "shares_within_0.3_eV_of_the_conduction_band_bottom_percent": {"Ga 4s": 30, "Ca 3d": 21, "S 3p": 21, "Ga 4p": 13, "the rest": 15}, "shares_of_the_highest_filled_state_percent": {"S 3p": 92, "Ca 3d": 3, "Ga 4p": 2, "the rest": 3}, "shares_of_the_lowest_empty_state_percent": {"Ga 4s": 34, "S 3p": 20, "Ca 3d": 14, "Ga 4p": 7, "the rest": 26}}, "ground_state": {"method": "r²SCAN", "program": "our DFT code", "energy_above_hull_meV_per_atom": 50, "magnetic_order": "none"}, "notes_on_the_results": {"notes": ["Part of Ga 4p lies far down, among the s bands, which pull its lower mark down to −12.5 eV, and can pull its centre too, which comes out at −5.69 eV, so neither is given as a value.", "The remaining notes are on the crystal's structure and ground state.", "The crystal's relaxation moved far from the starting structure."]}, "run_times": {"this_property": ["Our DFT code, r²SCAN single point with density of states, 2 runs (24 atoms, 48 k-points, 324-point k-mesh for the density of states): 2.1 to 2.9 min each on 16 vCPUs (Intel Xeon).", "Of these, the runs added for the analysis of the shells (methods run: r²SCAN) used 34 vCPU-minutes.", "Of these, the runs added for the analysis of the band edges (methods run: r²SCAN) used 46 vCPU-minutes.", "A calculation may also rest on runs that weren't added for it."]}}